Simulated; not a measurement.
{"formula": "FrPaTe3", "space_group": "Pm-3m", "property": "Bader charges", "method": {"name": "r²SCAN+rVV10, with Bader's analysis of the density", "program": "our DFT code", "known_error": "In our tests on over 100 crystals, our DFT code's and VASP's mean charges of an element differed by 0.01 e in the median, and by about 0.3 e at most, in perchlorates, where our DFT code's match a calculation with all the electrons."}, "notes": ["A Bader charge is not an oxidation state: in a salt it's usually smaller, and in an alloy it also counts how the atoms share the space.", "Our own script averages the atoms' charges, and gives any maximum of the density on a bond between two like atoms of a non-metal or metalloid to those atoms.", "The values leave out spin–orbit coupling.", "The remaining notes are on the crystal's structure and ground state.", "Nearly all the compounds of Fr from which the hull is built are copies of like elements' compounds, so a missing competing phase is likelier than usual.", "Few compounds of Pa have been made, so a missing competing phase is likelier than usual.", "The ground state's two gaps alone don't show whether spin–orbit coupling has inverted the bands.", "Without spin–orbit coupling, a narrow gap in r²SCAN+rVV10 of a compound of Sb, Te, Hg or Tl can be too wide as well as too narrow.", "With spin–orbit coupling a gap in r²SCAN+rVV10 is usually too narrow, unless the bands are inverted, so it needn't be nearer the real one than the gap without."], "structure": {"cell": {"a": 5.923}, "sites": [["Fr", "1a", 0, 0, 0], ["Pa", "1b", 0.5, 0.5, 0.5], ["Te", "3c", 0, 0.5, 0.5]], "relaxed_in": "r²SCAN+rVV10", "starting_structure": "a guess, made by putting other elements into another crystal's structure, with its cell estimated from like compounds, by learned potentials and a fit to DFT's volumes"}, "values": {"mean_charges_e": {"Fr": 0.8, "Pa": 1.91, "Te": -0.9}, "mean_basin_volumes_Å3": {"Fr": 44.4, "Pa": 21.9, "Te": 47.2}}, "ground_state": {"method": "r²SCAN+rVV10", "program": "our DFT code", "energy_above_hull_meV_per_atom": 0, "magnetic_order": "none"}, "run_times": {"this_property": ["Our DFT code, r²SCAN+rVV10 single point with Bader charges (5 atoms, 256 k-points): 23 s on 4 vCPUs (Intel Xeon)."]}}